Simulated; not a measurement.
{"series": "Single impacts of H at 5 eV on Si(100), along the normal, aimed at point 1 of an evenly scattered sequence", "what_changes": "the surface's ending or coverage, and with it the atoms at the aim", "about": "These values are gathered from the members' own records, and the series may have further members that aren't given here. A pair of members is compared in the methods that have both. The methods disagree on it if two put it in opposite orders, each by more than any stated margin, and it's otherwise too close to tell if one is within that margin. Signs are counted likewise. A percentage is null where the mean size is within the margin. Agreement between methods doesn't show that they're right.", "quantities": [{"quantity": "the share of its energy that the projectile takes away, in %", "methods_and_checks": ["Each value is from one trajectory of a neutral atom into a slab at rest, by Born–Oppenheimer dynamics in VASP in the functional that is named. It hasn't been checked against measurements. The periodic cells are small, which can change what leaves and the damage. Such cells were tested against much larger ones with Ar, on a learned potential. Where either cell lost an atom off its top, both lost as many in about 70%. The counts of broken bonds differed by 28% of their mean. Bonds are judged by distance."], "members": [{"member": "Si(100)-(2×1), with one Br on each dimer atom", "note": "Nothing else leaves within 183 fs. No bond is left broken or new. Its own record lists a doubt."}, {"member": "Si(100)-(2×1), with one Cl on each dimer atom", "note": "In r²SCAN: The H is reflected, and keeps 4.11 eV (82.3% of its energy). Nothing else leaves within 101 fs. No bond is left broken or new.", "r²SCAN": 82.3}, {"member": "Si(100)-(2×1), with one F on each dimer atom", "note": "In r²SCAN: The H is reflected, and keeps 4.03 eV (80.6% of its energy). Nothing else leaves within 108 fs. No bond is left broken or new.", "r²SCAN": 80.6}, {"member": "Si(100)-(2×1), with one H on each dimer atom", "note": "In r²SCAN: The H is reflected, and keeps 4.09 eV (81.7% of its energy). Nothing else leaves within 96 fs. No bond is left broken or new.", "r²SCAN": 81.7}, {"member": "bare Si(100), with buckled dimers (p(2×2))", "note": "In r²SCAN: The H goes right through the slab, and keeps 2.36 eV (47.3% of its energy). Nothing else leaves within 167 fs. No bond is left broken or new. Its own record lists a doubt."}, {"member": "bare Si(100), with buckled dimers (p(2×2)), after adding 10.2 Cl per nm²", "note": "In r²SCAN: The H hasn't left by the end, when it's 8.1 Å beneath the host's top, with 1.6 eV of kinetic energy. Once relaxed it lies 8.0 Å beneath the host's top, 1.73 Å from the nearest Si. Nothing leaves within 158 fs. Once relaxed, the slab's remaining atoms are within 0.1 Å of their places, and no bond between them is broken or new. Its own record lists a doubt."}, {"member": "bare Si(100), with buckled dimers (p(2×2)), after adding 13.5 F per nm²", "note": "Nothing else leaves within 126 fs. No bond is left broken or new. Its own record lists a doubt."}]}, {"quantity": "the projectile's greatest depth beneath the top layer of Si atoms, in Å", "methods_and_checks": ["Each value is from one trajectory of a neutral atom into a slab at rest, by Born–Oppenheimer dynamics in VASP in the functional that is named. It hasn't been checked against measurements. That layer's height is the one above which the slab at rest has about one such atom per 30 Å²."], "members": [{"member": "Si(100)-(2×1), with one Br on each dimer atom", "note": "Its highest Si, which is bonded to 3 Si and 1 Br, lies 0.0 Å above that layer, and its highest atom of any kind 2.1 Å. Its own record lists a doubt.", "r²SCAN": 3.45}, {"member": "Si(100)-(2×1), with one Cl on each dimer atom", "note": "Its highest Si, which is bonded to 3 Si and 1 Cl, lies 0.0 Å above that layer, and its highest atom of any kind 1.9 Å.", "r²SCAN": 1.46}, {"member": "Si(100)-(2×1), with one F on each dimer atom", "note": "Its highest Si, which is bonded to 3 Si and 1 F, lies 0.0 Å above that layer, and its highest atom of any kind 1.5 Å.", "r²SCAN": 2.87}, {"member": "Si(100)-(2×1), with one H on each dimer atom", "note": "Its highest Si, which is bonded to 3 Si and 1 H, lies 0.0 Å above that layer, and its highest atom of any kind 1.4 Å.", "r²SCAN": 1.47}, {"member": "bare Si(100), with buckled dimers (p(2×2))", "note": "It goes right through the slab. Its highest Si, which is bonded to 3 Si, lies 0.0 Å above that layer, and its highest atom of any kind 0.0 Å. Its own record lists a doubt."}, {"member": "bare Si(100), with buckled dimers (p(2×2)), after adding 10.2 Cl per nm²", "note": "Its highest Si, which is bonded to 1 Si and 3 Cl, lies 2.8 Å above that layer, and its highest atom of any kind 3.8 Å. Its own record lists a doubt.", "r²SCAN": 5.82}, {"member": "bare Si(100), with buckled dimers (p(2×2)), after adding 13.5 F per nm²", "note": "Its highest Si, which is bonded to 2 Si and 2 F, lies 0.2 Å above that layer, and its highest atom of any kind 1.2 Å. Its own record lists a doubt.", "r²SCAN": 1.34}]}, {"quantity": "the greatest kinetic energy of any of the slab's atoms, in eV", "methods_and_checks": ["Each value is from one trajectory of a neutral atom into a slab at rest, by Born–Oppenheimer dynamics in VASP in the functional that is named. It hasn't been checked against measurements."], "members": [{"member": "Si(100)-(2×1), with one Br on each dimer atom", "note": "Its own record lists a doubt.", "r²SCAN": 0.53}, {"member": "Si(100)-(2×1), with one Cl on each dimer atom", "r²SCAN": 0.71}, {"member": "Si(100)-(2×1), with one F on each dimer atom", "r²SCAN": 0.73}, {"member": "Si(100)-(2×1), with one H on each dimer atom", "r²SCAN": 0.69}, {"member": "bare Si(100), with buckled dimers (p(2×2))", "note": "Its own record lists a doubt.", "r²SCAN": 0.68}, {"member": "bare Si(100), with buckled dimers (p(2×2)), after adding 10.2 Cl per nm²", "note": "Its own record lists a doubt.", "r²SCAN": 0.38}, {"member": "bare Si(100), with buckled dimers (p(2×2)), after adding 13.5 F per nm²", "note": "Its own record lists a doubt.", "r²SCAN": 0.35}]}, {"quantity": "the potential energy at the step with the greatest force on the projectile, in eV", "methods_and_checks": ["Single points in VASP on structures from one r²SCAN trajectory for each member, counted from the slab at rest and the projectile far away. All the methods share those structures, and what an impact leaves is partly chance, so their agreement doesn't make a jump between members a trend. No such energy has been checked against a measurement."], "members": [{"member": "Si(100)-(2×1), with one Br on each dimer atom", "note": "Its own record lists a doubt.", "r²SCAN": 4.24, "r²SCAN+rVV10": 4.2, "PBEsol": 4.02, "RPBE": 4.45}, {"member": "Si(100)-(2×1), with one Cl on each dimer atom", "r²SCAN": 4.77, "r²SCAN+rVV10": 4.75, "PBEsol": 4.59, "RPBE": 4.94}, {"member": "Si(100)-(2×1), with one F on each dimer atom", "r²SCAN": 4.34, "r²SCAN+rVV10": 4.31, "PBEsol": 4.11, "RPBE": 4.52}, {"member": "Si(100)-(2×1), with one H on each dimer atom", "r²SCAN": 4.58, "r²SCAN+rVV10": 4.55, "PBEsol": 4.41, "RPBE": 4.75}, {"member": "bare Si(100), with buckled dimers (p(2×2))", "note": "Its own record lists a doubt.", "r²SCAN": 4.51, "r²SCAN+rVV10": 4.47, "PBEsol": 4.23, "RPBE": 4.65}, {"member": "bare Si(100), with buckled dimers (p(2×2)), after adding 10.2 Cl per nm²", "note": "Its own record lists a doubt.", "r²SCAN": 3.28, "r²SCAN+rVV10": 3.25, "PBEsol": 3.1, "RPBE": 3.46}, {"member": "bare Si(100), with buckled dimers (p(2×2)), after adding 13.5 F per nm²", "note": "Its own record lists a doubt.", "r²SCAN": 3.11, "r²SCAN+rVV10": 3.05, "PBEsol": 2.7, "RPBE": 3.17}], "agreement": {"margin": 0.2, "all methods": {"on_each_member's_sign": {"agree": 7, "disagree": 0}, "on_each_pair's_order": {"agree": 15, "disagree": 0, "too_close_to_tell": 6}}, "r²SCAN+rVV10 against r²SCAN": {"on_each_member's_sign": {"agree": 7, "disagree": 0}, "on_each_pair's_order": {"agree": 16, "disagree": 0, "too_close_to_tell": 5}, "mean_difference": -0.0357, "mean_absolute_difference_as_percent_of_the_mean_size": 0.9, "mean_absolute_difference_in_changes_between_members_as_percent_of_their_mean_size": 1.9}, "PBEsol against r²SCAN": {"on_each_member's_sign": {"agree": 7, "disagree": 0}, "on_each_pair's_order": {"agree": 16, "disagree": 0, "too_close_to_tell": 5}, "mean_difference": -0.239, "mean_absolute_difference_as_percent_of_the_mean_size": 5.8, "mean_absolute_difference_in_changes_between_members_as_percent_of_their_mean_size": 12.4}, "RPBE against r²SCAN": {"on_each_member's_sign": {"agree": 7, "disagree": 0}, "on_each_pair's_order": {"agree": 15, "disagree": 0, "too_close_to_tell": 6}, "mean_difference": 0.159, "mean_absolute_difference_as_percent_of_the_mean_size": 3.9, "mean_absolute_difference_in_changes_between_members_as_percent_of_their_mean_size": 6.9}}}]}